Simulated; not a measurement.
{"series": "Pairs of Si on a site of Al with a defect on a site of O in α-Al2O3, at the charge +1", "what_changes": "the partner", "about": "These values are gathered from the members' own records, and the series may have further members that aren't given here. A pair of members is compared in the methods that have both. The methods disagree on it if two put it in opposite orders, each by more than any stated margin, and it's otherwise too close to tell if one is within that margin. Signs are counted likewise. A percentage is null where the mean size is within the margin. Agreement between methods doesn't show that they're right.", "quantities": [{"quantity": "the relaxation volume with the Fermi level tied to the conduction band's edge, in Å³", "methods_and_checks": ["Plane-wave PAW DFT, from supercells' stresses, with each method on its own lattice. Against measurements, and as a share of their mean size, HSE06 missed the volumes of 12 dopants in Si, Ge, GaAs and diamond by 20% on average, the pressure shifts of 16 levels in Si, Ge, GaAs and InP by 19%, and the traceless dipoles of 6 defects in Si and diamond by 26%, with every clear sign right. Most of those levels' shifts are largely the band's own. No other host was checked, and so no oxide or nitride."], "members": [{"member": "C on a site of O", "HSE06": 10.7, "DD-r²SCAN": 10.5, "r²SCAN": 10.6}, {"member": "N on a site of O", "HSE06": 7.9, "DD-r²SCAN": 7.7, "r²SCAN": 7.7}, {"member": "a vacancy of O", "HSE06": 5.3, "DD-r²SCAN": 5.0, "r²SCAN": 5.2}], "agreement": {"margin": 0.7, "all methods": {"on_each_member's_sign": {"agree": 3, "disagree": 0}, "on_each_pair's_order": {"agree": 3, "disagree": 0}}, "DD-r²SCAN against HSE06": {"on_each_member's_sign": {"agree": 3, "disagree": 0}, "on_each_pair's_order": {"agree": 3, "disagree": 0}, "mean_difference": -0.233, "mean_absolute_difference_as_percent_of_the_mean_size": 2.9, "mean_absolute_difference_in_changes_between_members_as_percent_of_their_mean_size": 1.9}, "r²SCAN against HSE06": {"on_each_member's_sign": {"agree": 3, "disagree": 0}, "on_each_pair's_order": {"agree": 3, "disagree": 0}, "mean_difference": -0.133, "mean_absolute_difference_as_percent_of_the_mean_size": 1.7, "mean_absolute_difference_in_changes_between_members_as_percent_of_their_mean_size": 1.9}}}]}